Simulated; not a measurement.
{"series": "Adsorption of NHx on Ir(111), with a quarter layer of O in fcc hollows (2×2)", "what_changes": "the number of H", "about": "These values are gathered from the members' own records, and the series may have further members that aren't given here. A pair of members is compared in the methods that have both. The methods disagree on it if two put it in opposite orders, each by more than any stated margin, and it's otherwise too close to tell if one is within that margin. Signs are counted likewise. A percentage is null where the mean size is within the margin. Agreement between methods doesn't show that they're right.", "quantities": [{"quantity": "adsorption energy, in eV", "methods_and_checks": ["Plane-wave PAW DFT, with one adsorbate in a periodic slab's cell. A learned potential proposed the poses, r²SCAN+rVV10 relaxed the best, and the other functionals took its lowest structure, which they relaxed again on metals and left as it was elsewhere, so another form may be lower in them. Each value is for the lowest structure found in which the adsorbate stays whole, counted from the clean slab and the free adsorbate, and is negative for binding. A member that reacted in every start, or in effect in its lowest structure, is missing. Reactions weren't searched for and no barrier was calculated, so a member with no remark on a lower product may be only metastable too. Members can also differ in their cell, as each one's coverage shows, and unlike surfaces in their slab's thickness and in how fully they're ended."], "members": [{"member": "N", "note": "1.0 per nm²; N bonded to the surface's Ir at 1.92 Å; its class is unchecked against measurements", "r²SCAN+rVV10": -4.68, "rev-vdW-DF2": -4.98, "vdW-DF2": -4.42, "RPBE": -4.52}, {"member": "NH", "note": "1.0 per nm²; N bonded to the surface's Ir at 1.99 Å; its class is unchecked against measurements", "r²SCAN+rVV10": -4.28, "rev-vdW-DF2": -4.39, "vdW-DF2": -3.55, "RPBE": -3.71}, {"member": "NH2", "note": "1.0 per nm²; N bonded to the surface's Ir at 2.05 Å; its class is unchecked against measurements", "r²SCAN+rVV10": -2.77, "rev-vdW-DF2": -2.82, "vdW-DF2": -2.19, "RPBE": -2.11}, {"member": "NH3", "note": "1.0 per nm²; N bonded to the surface's Ir at 2.13 Å; its class is unchecked against measurements", "r²SCAN+rVV10": -1.74, "rev-vdW-DF2": -1.57, "vdW-DF2": -1.16, "RPBE": -0.97}], "agreement": {"margin": 0.05, "all methods": {"on_each_member's_sign": {"agree": 4, "disagree": 0}, "on_each_pair's_order": {"agree": 6, "disagree": 0}}, "rev-vdW-DF2 against r²SCAN+rVV10": {"on_each_member's_sign": {"agree": 4, "disagree": 0}, "on_each_pair's_order": {"agree": 6, "disagree": 0}, "mean_difference": -0.0725, "mean_absolute_difference_as_percent_of_the_mean_size": 4.7, "mean_absolute_difference_in_changes_between_members_as_percent_of_their_mean_size": 14.2}, "vdW-DF2 against r²SCAN+rVV10": {"on_each_member's_sign": {"agree": 4, "disagree": 0}, "on_each_pair's_order": {"agree": 6, "disagree": 0}, "mean_difference": 0.538, "mean_absolute_difference_as_percent_of_the_mean_size": 16.0, "mean_absolute_difference_in_changes_between_members_as_percent_of_their_mean_size": 13.6}, "RPBE against r²SCAN+rVV10": {"on_each_member's_sign": {"agree": 4, "disagree": 0}, "on_each_pair's_order": {"agree": 6, "disagree": 0}, "mean_difference": 0.54, "mean_absolute_difference_as_percent_of_the_mean_size": 16.0, "mean_absolute_difference_in_changes_between_members_as_percent_of_their_mean_size": 18.6}}}]}